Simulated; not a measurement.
{"film": "amorphous In–Zn oxide (In:Zn = 2:1)", "defect": "an added O₂ molecule", "series": "O₂ molecules in amorphous In–Zn oxide (In:Zn = 2:1), from site to site", "method": "Plane-wave PAW DFT in our DFT code, at the one k-point (¼, ¼, ¼) and at the film's own fixed lattice. r²SCAN found the structures, with the middle of a smooth cutoff at 330 eV in the searches and then at 540 eV. HSE06, DD-PBE0 and HISS are single points at those structures, at 510 eV. DD-PBE0 has 1/ε∞ = 0.246 of exact exchange, by the film's calculated ε∞, and HISS is a double range-separated hybrid. An even number of electrons was relaxed without spin, and then tested for a lower magnetic state in r²SCAN, but not in the hybrids. \"HSE06, relaxed\" is no single point, but has each structure converged again in HSE06. At each charge DFT relaxed starting structures about the site. Where a first round of those gave a form of the wanted sort, with an even number of electrons, a learned potential proposed more. The lowest form of that sort was taken, which needn't be the lowest in the cell. Where hops were searched, it then settled, step by step, into any lower minimum that it reaches with its charge kept, either over less than 0.2 eV or, if that minimum is no hop away, by a way no higher than its lowest hop. The film wasn't annealed about it. The two added O stay bonded: as a molecule at 0, a superoxide at −1 and a peroxide at −2. Unlike other even forms, the molecule was relaxed with spin, as a triplet, and has to keep at least 1.4 of its spin of 2 on its own atoms. Two separate added O may lie lower, and so may the charge −4, as two oxide ions. The first starts lay within about 3.5 Å of the chosen O, and were followed wherever they relaxed to. No dispersion correction was added, which would lower a molecule's energy in the film. Its turning and rattling are treated as harmonic vibrations, which is crude in a wide void. A hop moves the defect by over 1.5 Å, or changes which anions are bonded to each other. It keeps its charge all the way, and in r²SCAN has a barrier back of at least 0.15 eV. Ways on which the charge leaves for a band weren't aimed at, and don't count. A hop may only cross the void that it's in, and leaving that can take several times as much, so the lowest doesn't show how mobile it is. It starts beside its cell's widest void, so the barriers to leaving that are probably higher than those between narrower places. Only the triplet's moves to other voids were aimed at, and at most sites only to those in which the molecule has at least 1.6 of its spin. That shuts out narrow voids, and any where it shares its spin with the film's O. A way counts if it keeps 1.4 at every minimum, though it may have less at a saddle. Splitting, or bonding to the film's O as a singlet, may be easier. A hop's barrier is r²SCAN's highest saddle over the start, with no zero-point energy or correction for images. Where it has several, those within 0.1 eV of that one were tested too, and some lower ones, as where its prefactor is large. Its rate adds the waiting time over any of them that lengthens the wait by a quarter or more in some method. An untested one may still be the slowest. A rate is along that one way, and counts no time in any minimum but the start. A hop's end may fall further. A single hop may be undone, so these aren't the activation energies of diffusion. Climbing-image nudged elastic bands (NEBs) ran towards the likeliest neighbouring minima. A saddle was sought at each hump, and any that converged was relaxed down both sides, until saddles, or NEBs with no hump, joined the two ends, or a few rounds had run. The lowest hops found are given, with each sort of end in turn. Rates are from harmonic transition-state theory with quantum modes and no thermal expansion, times Skodje and Truhlar's tunnelling factor for a parabolic barrier. A prefactor is one saddle's rate divided by exp(−barrier/kT), so it includes the zero-point energy, which the barrier leaves out. Every method's rate has r²SCAN's prefactor, in which any other mode within 15 cm⁻¹ of zero counts as 15. The modes are the whole cell's, at the lower cutoff. Structures and charges are r²SCAN's. A way that was still unjoined after a few rounds of NEBs was dropped, unless those put it under every joined hop, in which case more were run. In, Ga and Zn count as bonded to O, F or N within 2.65, 2.35 and 2.5 Å, and to Cl within 0.35 more. Two anions are bonded within 2.1 Å, or 2.3 with Cl. A metal's count of O leaves out an added O₂. Its bond to O is broken or made if it passes that length by 0.15 Å on both sides.", "film's_making": "The film is modelled by 8 cubic, periodic and stoichiometric cells of 168 atoms, with no surface and no hydrogen of their own. A learned potential cooled each from a melt, at 30 K/ps from 1,900 to 700 K, at no pressure. Most compositions were cooled more slowly, but those like this one then tend to crystallise. r²SCAN relaxed the cells to zero pressure, though a cube keeps a shear stress of about 1 GPa, and aged them: it put a vacancy (neutral, and +2) or a proton at each O, or a hydride beside each metal atom, relaxed, undid that and relaxed again, and kept any form that was over 0.04 eV lower with no O–O or metal–metal bond. A wider search can still find lower ones. A sputtered or ALD film isn't made so, and its structure may differ.", "known_errors": "At 14 sites of seven such defects in two compositions, r²SCAN's search was repeated with about twice the starts and paths. Two, of F and Cl in an O's place, found lower starts and hadn't ended. Of the others' 14 lowest barriers, eight stayed within 0.05 eV, and six fell, by 3 to 23%, so a lower hop is often missed. Converged again in cells four times as large, in r²SCAN at the lower cutoff, 13 barriers moved by 0.06 eV (root mean square; 4% of their mean), and one of them by about 20%. Another, which moves 26 atoms, didn't converge there. At the same structures, 94 r²SCAN barriers, none of them O₂'s, differed in VASP by 0.05 eV (root mean square; 4% of their mean), and the oxide ion's by 9%. Against the RPA at the same structures, 131 barriers of F, Cl, N₂ and the oxide ion differed by 8% in r²SCAN, 4% in HSE06, 5% in DD-PBE0 and 14% in HISS (root mean squares, over their mean of 1.3 eV). These defects' prefactors weren't tested, and nor was the harmonic approximation.", "lab_check": "We know of no measured barrier or rate that is surely this defect's, so these values are unchecked.", "cell": {"atoms": "In48 Zn24 O96", "side_Å": 13.0, "film's_density_g/cm³": 6.48}, "site": "cell 2, site 106, an O that was chosen beside its cell's widest void", "charges": [{"charge": "0", "start": {"it_is": "a triplet O₂ molecule", "bonds": ["O–O at 1.218 Å"], "its_anions": [{"atom": "O", "its_metals_(and_how_many_O_each_has)": "none", "Bader_charge_e": -0.09, "spin": 0.88}, {"atom": "O", "its_metals_(and_how_many_O_each_has)": "none", "Bader_charge_e": -0.08, "spin": 0.89}]}, "other_charges'_lowest_forms,_with_electrons_at_the_conduction_edge": {"−1": {"away_Å": 5.8, "over_this_start,_with_that_move_but_no_barrier_eV": {"r²SCAN": -0.67, "HSE06": -0.75, "DD-PBE0": -1.05, "HISS": -1.12}}, "−2": {"away_Å": 6.1, "over_this_start,_with_that_move_but_no_barrier_eV": {"r²SCAN": -1.05, "HSE06": -1.28, "DD-PBE0": -1.87, "HISS": -2.05}}}, "search": "12 relaxations at neighbouring places, 9 NEBs and 6 saddles, some of which may be the same", "hops": "None with a converged saddle, and its charge and spin kept all the way, was found within about 3.5 eV, which doesn't show that there is none.", "notes": ["In r²SCAN, HSE06, DD-PBE0 and HISS, another charge's lowest form lies under this one, so it may sooner change its charge in a film that has free electrons. Doing so in place may take more."]}], "note_on_the_runs": "A run of rough relaxations has up to four, with the time of all and the steps of the longest.", "run_times": ["rough r²SCAN relaxations of a search, in our DFT code, 3 runs (170 atoms): 1,375 to 1,882 s each on 8 vCPUs (AMD EPYC, Intel Xeon).", "rough r²SCAN bands, with their saddles and descents, in our DFT code, 9 runs (170 atoms): 302 to 8,031 s each on 8 vCPUs (AMD EPYC, Intel Xeon)."]}